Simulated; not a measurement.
{"series": "Light impurities in MoSi₂, at Mo vacancies", "what_changes": "the guest", "about": "These values are gathered from the members' own records, and the series may have further members that aren't given here. A pair of members is compared in the methods that have both. The methods disagree on it if two put it in opposite orders, each by more than any stated margin, and it's otherwise too close to tell if one is within that margin. Signs are counted likewise. A percentage is null where the mean size is within the margin. Agreement between methods doesn't show that they're right.", "quantities": [{"quantity": "the static solution energy from the guest's element, with the removed atom going to its own pure element, in eV", "methods_and_checks": ["Calculated in VASP, in an ideal crystal, at r²SCAN's structures, which began from learned potentials' searches. The other methods are single points. We found no sound measurement for this sort of guest and host, so these values are unchecked."], "members": [{"member": "H", "note": "The guest's element is taken as H₂ gas. Its own record lists a doubt.", "r²SCAN": 4.57, "r²SCAN+rVV10": 4.62, "PBEsol": 4.31, "RPBE": 4.32}, {"member": "He", "note": "The guest's element is taken as He gas. Its own record lists a doubt.", "r²SCAN": 5.39, "r²SCAN+rVV10": 5.43, "PBEsol": 5.08, "RPBE": 5.09}, {"member": "B", "note": "The guest's element is taken as α-rhombohedral B. Its own record lists a doubt.", "r²SCAN": 5.42, "r²SCAN+rVV10": 5.51, "PBEsol": 5.32, "RPBE": 5.02}, {"member": "N", "note": "The guest's element is taken as N₂ gas. Its own record lists a doubt.", "r²SCAN": 4.41, "r²SCAN+rVV10": 4.36, "PBEsol": 4.16, "RPBE": 4.5}, {"member": "O", "note": "The guest's element is taken as O₂ gas. Its own record lists a doubt.", "r²SCAN": 1.76, "r²SCAN+rVV10": 1.73, "PBEsol": 1.68, "RPBE": 1.97}, {"member": "F", "note": "The guest's element is taken as F₂ gas. Its own record lists a doubt.", "r²SCAN": 2.05, "r²SCAN+rVV10": 2.04, "PBEsol": 2.12, "RPBE": 2.26}, {"member": "P", "note": "The guest's element is taken as P₂ gas, which is not its standard state. Its own record lists a doubt.", "r²SCAN": 4.93, "r²SCAN+rVV10": 4.77, "PBEsol": 4.14, "RPBE": 4.57}, {"member": "S", "note": "The guest's element is taken as S₂ gas, which is not its standard state. Its own record lists a doubt.", "r²SCAN": 5.13, "r²SCAN+rVV10": 4.97, "PBEsol": 4.38, "RPBE": 4.86}, {"member": "Cl", "note": "The guest's element is taken as Cl₂ gas. Its own record lists a doubt.", "r²SCAN": 6.43, "r²SCAN+rVV10": 6.29, "PBEsol": 5.88, "RPBE": 6.3}, {"member": "Br", "note": "The guest's element is taken as Br₂ gas, which is not its standard state. In the lowest interstitial at least one of the host's atoms has left its own site, which may take a high barrier. The values assume that such an atom stays near, though it may go off altogether and leave the guest with a vacancy. Its own record lists a doubt.", "r²SCAN": 8.01, "r²SCAN+rVV10": 7.84, "PBEsol": 7.21, "RPBE": 7.69}, {"member": "I", "note": "The guest's element is taken as I₂ gas, which is not its standard state. Its own record lists a doubt.", "r²SCAN": 10.21, "r²SCAN+rVV10": 9.99, "PBEsol": 9.0, "RPBE": 9.53}], "agreement": {"margin": 0.03, "all methods": {"on_each_member's_sign": {"agree": 11, "disagree": 0}, "on_each_pair's_order": {"agree": 51, "disagree": 3, "too_close_to_tell": 1}}, "r²SCAN+rVV10 against r²SCAN": {"on_each_member's_sign": {"agree": 11, "disagree": 0}, "on_each_pair's_order": {"agree": 54, "disagree": 0, "too_close_to_tell": 1}, "mean_difference": -0.0691, "mean_absolute_difference_as_percent_of_the_mean_size": 1.9, "mean_absolute_difference_in_changes_between_members_as_percent_of_their_mean_size": 4.6}, "PBEsol against r²SCAN": {"on_each_member's_sign": {"agree": 11, "disagree": 0}, "on_each_pair's_order": {"agree": 52, "disagree": 1, "too_close_to_tell": 2}, "mean_difference": -0.457, "mean_absolute_difference_as_percent_of_the_mean_size": 8.9, "mean_absolute_difference_in_changes_between_members_as_percent_of_their_mean_size": 17.0}, "RPBE against r²SCAN": {"on_each_member's_sign": {"agree": 11, "disagree": 0}, "on_each_pair's_order": {"agree": 53, "disagree": 1, "too_close_to_tell": 1}, "mean_difference": -0.2, "mean_absolute_difference_as_percent_of_the_mean_size": 5.5, "mean_absolute_difference_in_changes_between_members_as_percent_of_their_mean_size": 11.7}}}, {"quantity": "the static binding energy of an interstitial guest to the vacancy, positive where they attract, in eV", "methods_and_checks": ["Calculated in VASP, in an ideal crystal, at r²SCAN's structures, which began from learned potentials' searches. The other methods are single points. We found no sound measurement for this sort of guest and host, so these values are unchecked."], "members": [{"member": "H", "note": "Its own record lists a doubt.", "r²SCAN+rVV10": 0.66, "PBEsol": 0.54, "RPBE": 0.59}, {"member": "He", "note": "Its own record lists a doubt.", "r²SCAN": 4.44, "r²SCAN+rVV10": 4.47, "PBEsol": 4.19, "RPBE": 4.19}, {"member": "B", "note": "Its own record lists a doubt.", "r²SCAN+rVV10": 0.65, "PBEsol": 0.6, "RPBE": 0.65}, {"member": "N", "note": "Its own record lists a doubt.", "r²SCAN": 2.68, "r²SCAN+rVV10": 2.71, "PBEsol": 2.31, "RPBE": 2.27}, {"member": "O", "note": "Its own record lists a doubt.", "r²SCAN": 3.42, "r²SCAN+rVV10": 3.44, "PBEsol": 3.11, "RPBE": 3.09}, {"member": "F", "note": "Its own record lists a doubt.", "r²SCAN": 4.3, "r²SCAN+rVV10": 4.36, "PBEsol": 4.27, "RPBE": 4.12}, {"member": "P", "note": "Its own record lists a doubt.", "r²SCAN": 3.82, "r²SCAN+rVV10": 3.91, "PBEsol": 3.97, "RPBE": 3.74}, {"member": "S", "note": "Its own record lists a doubt.", "r²SCAN": 4.77, "r²SCAN+rVV10": 4.85, "PBEsol": 4.78, "RPBE": 4.55}, {"member": "Cl", "note": "Its own record lists a doubt.", "r²SCAN": 5.82, "r²SCAN+rVV10": 5.92, "PBEsol": 5.54, "RPBE": 5.32}, {"member": "Br", "note": "In the lowest interstitial at least one of the host's atoms has left its own site, which may take a high barrier. The values assume that such an atom stays near, though it may go off altogether and leave the guest with a vacancy. Its own record lists a doubt.", "r²SCAN": 5.3, "r²SCAN+rVV10": 5.4, "PBEsol": 5.42, "RPBE": 5.03}, {"member": "I", "note": "Its own record lists a doubt.", "r²SCAN": 4.37, "r²SCAN+rVV10": 4.47, "PBEsol": 4.61, "RPBE": 4.26}]}]}